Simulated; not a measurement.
{"reaction": "NbCl5 + CH3 → NbCl4 + CH3Cl", "what": "Abstraction in the gas: CH3 takes Cl from Nb.", "about": "One reaction of two uncharged molecules in the gas. The first is a precursor for atomic layer or chemical vapour deposition, a fragment of one or the product of its earlier exchanges, and the other a co-reactant, etchant, by-product or radical that it may meet. Such reactions run where doses overlap, and are only analogues of those on a surface. The reaction was listed by rule, so the same pair may react faster in another way, and its molecules may never have been made. Each is taken as a monomer, though some, such as BH3 and many of Al's, dimerise. Formulas show which atoms are joined, and no multiple bonds.", "method": {"program": "PySCF 2.15.1, in Gaussian basis sets with density fitting. Elements beyond Kr have scalar-relativistic core potentials, and lighter ones no relativity.", "search": "The learned potential OrbMol-v2 searched each molecule's shapes, conformers and spins. It sought the path from random guesses with the bonds half made, and by drawing the free molecules together, and followed each saddle down on both sides. Isomers of one complex are taken to interconvert freely.", "structures": "The lowest few forms of each molecule and the lowest path's saddles were relaxed in ωB97X-D3(BJ), in def2-TZVP with def2-SVP on C and H. So were that path's intermediates, and the reactants' complex and the deepest one where the potential binds them by over 34 kJ/mol, in one whole spin. That functional also gave the harmonic vibrations (by finite differences), the dipoles, the Mayer bond orders and the Hirshfeld charges, whose free atoms are spherical, spin-restricted Hartree–Fock ones.", "energies": "Single points on those structures in def2-TZVPD, with no counterpoise correction. ωB97M-V is the main method, and each molecule has the spin that is lowest in it. Open shells are unrestricted, and so is a singlet saddle, pair's complex or molecule with a partly filled d shell, where ωB97X-D3(BJ) finds that lower. Those states were tested for stability only in that functional, from which the others start. The d⁰ molecules of Cr, Ru and Os were tested too, unless a doubt says otherwise, but are taken as open shells only where all four functionals prefer that by 8 kJ/mol or more, since exact exchange favours it. Other singlet molecules are restricted and untested. r²SCAN has no exact exchange, and usually puts barriers too low. Spin–orbit coupling is left out, but for the levels of free O, OH and halogen atoms, which are from separate first-order PBE0 runs in our DFT code.", "CCSD(T)": "On restricted Hartree–Fock orbitals with a frozen core, in def2-TZVPP, plus MP2's change on going to def2-QZVPP. It isn't extrapolated to a complete basis. Transition metals' outer s and p shells, and the d shells of Ga to Br and In to I, are correlated in these valence bases with no counterpoise correction, which overbinds their saddles and complexes (by up to 26 kJ/mol, or 39%, in a few tests in MP2).", "thermal_terms": "Ideal gases at 1 bar, of rigid rotors with unscaled harmonic vibrations, each in one conformer. The entropy of modes under about 100 cm⁻¹ is damped by Grimme's formula. All the methods share these terms.", "rates": "Transition-state theory from the free reactants over each saddle, with Eckart's tunnelling. That is in series with their meeting, as hard spheres 5 Å across, and with the products' parting, by detailed balance with such a meeting (or for a single product, with its falling apart at kT/h). They're forward rates, in the limit of high pressure, with any complex in a steady state. An error of 10 kJ/mol changes one eightfold at 300 °C. The shared entropies' error can be tenfold too, and isn't in the spread."}, "known_errors": ["Against measurements on small molecules, ωB97M-V missed three of our five marks. Its reaction enthalpies are off by 7 kJ/mol on average (8%) in 27 cases with no transition metal, which passed, and by 20 (24%) in 14 with one, which missed. Its 16 rates of abstraction are off threefold on average, which passed. Its 12 other rates are off twentyfold, and their changes between like cases by 106%, which missed. The worst are its only two of transition metals: Ti(NMe2)4 with NH3 is ten million times too slow, for no known reason, and Fe(CO)4 with H2, which changes spin, 20,000 times too fast. Its 20 activation energies are off by 7 kJ/mol (42%), which missed. In that order CCSD(T), which lacks that Ti case, is off by 6%, 16%, elevenfold, eightfold and 21%. Four more cases have no calculated rate. Nearly all the rates are of silanes and germanes, and none is of Mo, W, Ru, Rh or Ir, nor of an exchange between centres, a silylation, an addition to an oxo or a transfer of O.", "In 47 random cases with a rate, most of them small, a separate search from other random starts gave one over ten times higher in 1 (2%), by 300,000 times, and over ten times lower in 2.", "DFT refines only the potential's lowest saddle for a stage, unless that fails. "], "molecules": {"NbCl5": {"spin": "singlet", "reacting_bonds": ["Nb–Cl 2.30 Å, order 1.13"], "charges_e": ["Nb +0.74"], "dipole_D": 0.02, "symmetry_number": 6}, "CH3": {"spin": "doublet", "dipole_D": 0.0, "symmetry_number": 6}, "NbCl4": {"spin": "doublet", "charges_e": ["Nb +0.67"], "dipole_D": 0.01, "symmetry_number": 4}, "CH3Cl": {"spin": "singlet", "reacting_bonds": ["C–Cl 1.77 Å, order 0.97"], "charges_e": ["C -0.08"], "dipole_D": 1.95, "symmetry_number": 3}}, "reaction_enthalpy_at_298_K_kJ_mol": {"ωB97M-V": -91.2, "PW6B95-D3(BJ)": -72.9, "PBE0-D3(BJ)": -69.6, "r²SCAN-D4": -29.1, "CCSD(T)": -66.6, "range": "62.1 kJ/mol, 94% of their mean size", "signs": "agree"}, "of_which_zero_point_kJ_mol": 17.0, "reaction_entropy_at_298_K_J_mol_K": 24.2, "ωB97M-V_reaction_free_energy_at_1_bar_kJ_mol": {"100 °C": -100.0, "200 °C": -101.5, "300 °C": -102.7, "400 °C": -103.6}, "paths": [{"whole_spin": "doublet", "tries": 264, "path": "The lowest found. A lower one may exist.", "stages": [{"saddle_between": "the reactants' complex and the products' complex, by descents in DFT", "imaginary_mode_cm-1": "493i", "enthalpy_over_the_free_reactants_at_298_K_kJ_mol": {"ωB97M-V": 21.2, "PW6B95-D3(BJ)": 6.1, "PBE0-D3(BJ)": 6.5, "r²SCAN-D4": 5.0, "CCSD(T)": 24.2, "range": "19.2 kJ/mol, 152% of their mean size", "signs": "agree"}, "of_which_zero_point_kJ_mol": 9.3, "entropy_at_298_K_J_mol_K": -122.0, "parting": ["Nb–Cl 2.32 Å, order 1.03"], "forming": ["C–Cl 2.48 Å, order 0.22"], "other_bonds_between_the_two": ["Nb–C 4.05 Å, order 0.16"], "charge_on_the_first_reactants_atoms_e": -0.08, "spin_on_them": 0.31, "structure_Å": "Nb 0.00 0.00 0.00; Cl -2.13 -0.79 0.11; Cl -0.81 2.09 0.61; Cl 0.97 0.97 -1.81; Cl 0.71 -2.07 -0.74; Cl 1.24 -0.11 1.89; C 0.05 2.95 2.77; H 1.12 2.98 2.53; H -0.52 3.87 2.72; H -0.30 2.15 3.42"}], "lowest_complexes_found": [{"what": "the products' complex", "enthalpy_over_the_free_reactants_at_298_K_kJ_mol": {"ωB97M-V": -123.8, "PW6B95-D3(BJ)": -103.0, "PBE0-D3(BJ)": -99.5, "r²SCAN-D4": -57.7, "range": "66.1 kJ/mol, 69% of their mean size", "signs": "agree"}, "entropy_at_298_K_J_mol_K": -115.0, "parting": ["Nb–Cl 2.75 Å, order 0.33"], "forming": ["C–Cl 1.78 Å, order 0.92"], "charge_on_the_first_reactants_atoms_e": -0.14, "spin_on_them": 1.0}, {"what": "the reactants' complex", "enthalpy_over_the_free_reactants_at_298_K_kJ_mol": {"ωB97M-V": -21.3, "PW6B95-D3(BJ)": -25.0, "PBE0-D3(BJ)": -21.7, "r²SCAN-D4": -18.8, "range": "6.2 kJ/mol, 29% of their mean size", "signs": "agree"}, "entropy_at_298_K_J_mol_K": -111.6, "parting": ["Nb–Cl 2.30 Å, order 1.13"], "forming": ["C–Cl 3.22 Å, order 0.00"], "other_bonds_between_the_two": ["Nb–C 2.85 Å, order 0.36"], "charge_on_the_first_reactants_atoms_e": -0.1, "spin_on_them": 0.21}]}], "rates": {"°C": [100, 200, 300, 400], "log10_rate_constant_cm3_per_molecule_and_s": {"ωB97M-V": [-15.8, -15.0, -14.5, -14.2], "PW6B95-D3(BJ)": [-13.6, -13.4, -13.2, -13.0], "PBE0-D3(BJ)": [-13.7, -13.4, -13.2, -13.0], "r²SCAN-D4": [-13.5, -13.2, -13.0, -12.9], "CCSD(T)": [-16.2, -15.4, -14.8, -14.4], "range": [2.7, 2.2, 1.8, 1.5]}, "ωB97M-V_log10_chance_per_collision": [-6.5, -5.8, -5.4, -5.1], "ωB97M-V_limited_at_300_°C_by": "a saddle", "ωB97M-V_tunnelling_factor_at_the_highest_saddle": [1.2, 1.1, 1.1, 1.1]}, "run_times": ["search over shapes, conformers and spins, with the learned potential OrbMol-v2, 4 runs (4 to 6 atoms): 13 to 19 s each on 4 vCPUs (AMD EPYC).", "ωB97X-D3(BJ) relaxations and vibrations, and single points in four functionals, in PySCF (6 atoms): 462 s on 8 vCPUs (AMD EPYC).", "ωB97X-D3(BJ) relaxations and vibrations, and single points in four functionals, in PySCF, 2 runs (4 to 5 atoms): 17 to 38 s each on 4 vCPUs (AMD EPYC).", "ωB97X-D3(BJ) relaxations and vibrations, and single points in four functionals, in PySCF (5 atoms): 750 s on 16 vCPUs (AMD EPYC).", "search for a reaction's path, with the learned potential OrbMol-v2, 2 runs (10 atoms): 131 to 320 s each on 16 vCPUs (AMD EPYC, Intel Xeon).", "ωB97X-D3(BJ) saddle search and vibrations, and single points in four functionals, in PySCF (10 atoms): 3,989 s on 8 vCPUs (Intel Xeon).", "ωB97X-D3(BJ) relaxation of a complex, its vibrations, and single points in four functionals, in PySCF, 2 runs (10 atoms): 1,317 to 2,070 s each on 8 vCPUs (AMD EPYC, Intel Xeon).", "CCSD(T) in a triple-zeta basis, and MP2 in that and a quadruple-zeta one, in PySCF (10 atoms): 9,079 s on 32 vCPUs (Intel Xeon).", "CCSD(T) in a triple-zeta basis, and MP2 in that and a quadruple-zeta one, in PySCF, 2 runs (5 to 6 atoms): 583 to 1,445 s each on 16 vCPUs (AMD EPYC).", "CCSD(T) in a triple-zeta basis, and MP2 in that and a quadruple-zeta one, in PySCF, 2 runs (4 to 5 atoms): 11 to 18 s each on 4 vCPUs (AMD EPYC)."]}